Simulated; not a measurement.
{"property": "ideal shear strength", "host": "GaAs", "host_structure": "zinc-blende", "load": "shear on (1 1 1) along [1 1 -2]", "guest": "Cd on 1 of 8 Ga sites", "cell": "Ga7CdAs8", "series": ["The ideal strength of zinc-blende GaAs in shear on (1 1 1) along [1 1 -2], with a guest on 1 of 8 Ga sites", "The ideal strength of zinc-blende GaAs in shear on (1 1 1) along [1 1 -2], by its share of Cd on Ga sites"], "definition": "The crystal's (1 1 1) planes, whose normal is z, are sheared evenly towards [1 1 -2], which is x, with its atoms and the other five stresses relaxed. The guests form an ordered, neutral superlattice, whether or not so much would dissolve. Its planes of guests can set the peak, so a random solution's strength may be quite different. The ideal strength is the first peak of the true stress against the engineering strain, along a path that keeps the cell's periodicity and the symmetry that the load leaves. It is an upper bound for a crystal with no defects, and real ones usually fail far below it.", "method": "r²SCAN, PBEsol and RPBE each relaxed the crystal and followed its own path, in VASP 6.6.1 (a patched build), in a cell of 16 atoms with 216 k-points and Gaussian smearing of 0.1 eV. All values are from plane waves to 600 eV and the PAW datasets Ga_h, Cd_GW and As_d. Stresses were corrected for the basis's Pulay stress. An optimiser of ours relaxed whatever the load's symmetry leaves free, until what was left should change the stress by about 1% or 0.02 GPa, though a point, even the peak, can be some 6% high where the crystal is about to give way. The highest point was then nudged, within that symmetry, and relaxed again more tightly. A fall of under 2% or 0.1 GPa isn't counted as a peak. The peak is the highest calculated point, so its strain can be off by half a step, and its stress can be about 2% low. HSE06 is a single point at r²SCAN's peak, on 8 k-points. Its stress is the slope of its energy along that path, with r²SCAN's change to the finer mesh added, so it only estimates its own peak. The runs had no spin, and at the highest stress a start from parallel moments found no lower state. With no load, the cell was also relaxed from a shake, which found nothing over 0.015 eV lower. It was then relaxed with each unlike bond of the guest pulled open by 1 Å, which found nothing over 0.01 eV lower. The pure host's path, on its own usual k-mesh, was tested near its highest stress, and further back if it was unstable there. The test took the phonons by finite displacements (Phonopy), at the 16 wavevectors of a supercell of 32 atoms with 64 k-points, and long waves in every direction from the elastic constants under that stress. It misses instabilities at other wavevectors, and any that has healed by that strain. Wavevectors are in the conventional cell's reciprocal vectors. Gaps are those on the k-mesh. There is no spin–orbit coupling, zero-point motion or temperature.", "known_errors": "Values of this sort haven't been checked against measurements. In a sample of cases, a finer k-mesh with less smearing moved most peaks by under 1%, but several metals' by up to 7%. Where a curve pauses, the mesh can also decide whether that pause counts as the first peak, and so change the value severalfold. Single points in a second code, our DFT code, on the same structures gave most peak stresses within 2%, and all over 1 GPa within 6%. Where PBEsol's peak was estimated in the same way as HSE06's, as a test, it missed that functional's own by 1% at the median, but by over 10% in a few cases. With free carriers the first slope is less certain than the peak. On the finer mesh with less smearing it rose by 6% with B in Si, though it didn't move with Si in AlN.", "doubts": ["Some of these results are doubtful; see the notes after them."], "peak_stress_GPa": {"r2SCAN": 5.52, "PBEsol": 4.45, "RPBE": 4.61, "HSE06": 6.11}, "agreement": "The methods span 1.66 GPa, or 32% of their mean size.", "strain_at_the_peak_percent": {"r2SCAN": 35.0, "PBEsol": 31.5, "RPBE": 35.0}, "how_the_path_ends": {"r2SCAN, PBEsol and RPBE": "The stress passes through a smooth peak."}, "earlier_instability": "Whether a distortion that the path forbids sets in earlier wasn't tested. In r²SCAN, in the pure host, no tested phonon or long wave is clearly unstable at a strain of 28.0%, where the stress is 97% of its highest.", "pure_host_peak_stress_on_the_same_k_points_GPa": {"r2SCAN": 6.35, "PBEsol": 5.04, "RPBE": 5.3}, "change_from_the_pure_host_percent": {"r2SCAN": -13.1, "PBEsol": -11.7, "RPBE": -13.1}, "agreement_on_the_change": "The methods agree on the sign. They span 1.4 percentage points, or 11% of their mean size.", "unstrained_crystal": {"space_group": "F-43m (216)", "conventional_cell_to_which_the_indices_refer_as_a_mean_over_the_supercell": {"r2SCAN": {"a_ang": 5.718}, "PBEsol": {"a_ang": 5.705}, "RPBE": {"a_ang": 5.858}}, "volume_that_the_guest_adds_good_to_about_1_r2SCAN_ang3": 9.4, "structure_r2SCAN": {"cell_ang": [[-2.335, 4.044, 6.603], [-2.335, -4.044, 6.603], [4.669, 0.0, 6.603]], "atoms_ang": ["As 0.000 0.000 2.559", "Ga 2.322 0.000 3.310", "As 2.256 0.000 5.750", "Ga -1.161 -2.011 3.310", "As -1.128 -1.954 5.750", "Ga 1.161 -2.011 6.595", "As 1.168 -2.023 9.079", "Ga -1.161 2.011 3.310", "As -1.128 1.954 5.750", "Ga 1.161 2.011 6.595", "As 1.168 2.023 9.079", "Ga -2.322 0.000 6.595", "As -2.336 0.000 9.079", "Ga 0.000 0.000 9.905", "As 0.000 0.000 12.383", "Cd 0.000 0.000 0.000"]}}, "path_r2SCAN": {"columns": ["strain_percent", "stress_GPa", "energy_meV_per_atom", "volume_change_percent", "strain_along_z_percent", "the_Ga–As_bond_that_stretches_most_ang", "gap_eV"], "rows": ["0.0 | 0.0 | 0.0 | 0.0 | 0.0 | 2.484 | 0.0", "1.4 | 0.35 | 0.4 | 0.0 | 0.0 | 2.485 | 0.0", "3.5 | 0.85 | 2.2 | 0.0 | -0.1 | 2.488 | 0.0", "7.0 | 1.68 | 8.8 | -0.1 | -0.1 | 2.493 | 0.0", "10.5 | 2.49 | 19.6 | -0.2 | -0.1 | 2.5 | 0.0", "14.0 | 3.2 | 34.5 | -0.4 | -0.2 | 2.508 | 0.0", "17.5 | 3.83 | 53.1 | -0.7 | -0.2 | 2.518 | 0.0", "21.0 | 4.36 | 74.9 | -1.1 | -0.3 | 2.529 | 0.0", "24.5 | 4.78 | 99.4 | -1.5 | -0.5 | 2.541 | 0.0", "28.0 | 5.13 | 125.9 | -1.9 | -0.7 | 2.555 | 0.0", "31.5 | 5.38 | 154.0 | -2.5 | -0.9 | 2.572 | 0.0", "35.0 | 5.52 | 183.2 | -3.1 | -1.1 | 2.592 | 0.0", "38.5 | 5.52 | 212.6 | -3.8 | -1.3 | 2.611 | 0.0", "42.0 | 5.43 | 241.8 | -4.7 | -1.7 | 2.632 | 0.0", "45.5 | 5.27 | 269.5 | -5.6 | -2.0 | 2.658 | 0.0"]}, "path_PBEsol_strain_percent_and_stress_GPa": "0.0 0.0; 1.4 0.31; 3.5 0.77; 7.0 1.52; 10.5 2.23; 14.0 2.86; 17.5 3.4; 21.0 3.84; 24.5 4.16; 28.0 4.38; 31.5 4.45; 35.0 4.32", "path_RPBE_strain_percent_and_stress_GPa": "0.0 0.0; 1.4 0.29; 3.5 0.73; 7.0 1.44; 10.5 2.13; 14.0 2.74; 17.5 3.28; 21.0 3.73; 24.5 4.08; 28.0 4.35; 31.5 4.53; 35.0 4.61; 38.5 4.59; 42.0 4.46", "at_the_highest_stress_r2SCAN": {"space_group": "Cm (8)", "stresses_xx_yy_zz_yz_xz_xy_GPa_tension_positive": [-0.01, -0.01, -0.01, 0.0, 5.52, 0.0], "bonds_in_the_cell_with_their_lengths_unstrained_and_here_ang": ["2 Ga–As: 2.48 to 2.59", "4 Ga–As: 2.44 to 2.54", "2 Cd–As: 2.56 to 2.65", "4 Ga–As: 2.48 to 2.56", "1 Ga–As: 2.48 to 2.55", "1 Ga–As: 2.48 to 2.54", "4 Ga–As: 2.44 to 2.45", "2 more sets", "2 Ga–As: 2.48 to 2.48", "6 Ga–As: 2.48 to 2.46", "2 Ga–As: 2.44 to 2.39"], "structure": {"cell_ang": [[0.14, 4.257, 6.533], [0.14, -4.257, 6.533], [6.654, 0.0, 6.533]], "atoms_ang": ["As 0.978 0.000 2.546", "Ga 3.304 0.000 3.290", "As 4.098 0.000 5.602", "Ga 0.056 -2.138 3.314", "As 0.959 -2.080 5.692", "Ga 3.353 -2.137 6.549", "As 4.329 -2.125 8.914", "Ga 0.056 2.138 3.314", "As 0.959 2.080 5.692", "Ga 3.353 2.137 6.549", "As 4.329 2.125 8.914", "Ga 0.144 0.000 6.529", "As 1.061 0.000 8.954", "Ga 3.457 0.000 9.810", "As 4.359 0.000 12.192", "Cd -0.129 0.000 0.139"]}}, "gaps_there_on_HSE06's_mesh_eV": {"HSE06": 0.0, "r2SCAN": 0.0}, "notes_on_the_results": {"doubts": ["HSE06's estimate is rough, since on its coarser k-mesh the same estimate of r²SCAN's own stress is 11% off."]}, "run_times": ["r²SCAN relaxation of the crystal, in VASP, 2 runs (2 atoms): 92 to 220 s each on 16 vCPUs (AMD EPYC).", "r²SCAN relaxations of the crystal with its guest, in VASP (16 atoms): 1,804 s on 32 vCPUs (AMD EPYC).", "r²SCAN relaxation of the crystal, in VASP (16 atoms): 7,462 s on 32 vCPUs (Intel Xeon).", "r²SCAN relaxations along the path, in VASP, 14 runs (16 atoms): 1,216 to 3,300 s each on 32 vCPUs (AMD EPYC, Intel Xeon).", "r²SCAN relaxations along the path, in VASP, 9 runs (2 atoms): 674 to 1,684 s each on 16 vCPUs (AMD EPYC).", "r²SCAN phonons and stiffness of the unstrained crystal, in VASP (32 atoms): 3,883 s on 32 vCPUs (AMD EPYC).", "r²SCAN phonons and stiffness of the strained crystal, in VASP (32 atoms): 16,834 s on 32 vCPUs (AMD EPYC).", "r²SCAN single point at the peak, and a trial of moments, in VASP (16 atoms): 2,968 s on 32 vCPUs (AMD EPYC).", "HSE06 single point at the peak, in VASP (16 atoms): 3,284 s on 32 vCPUs (Intel Xeon).", "r²SCAN single point at the peak, in VASP (16 atoms): 103 s on 32 vCPUs (AMD EPYC).", "PBEsol relaxation of the crystal, in VASP (16 atoms): 111 s on 32 vCPUs (Intel Xeon).", "PBEsol relaxations along the path, in VASP, 3 runs (16 atoms): 1,241 to 1,513 s each on 32 vCPUs (AMD EPYC, Intel Xeon).", "PBEsol relaxation of the crystal, in VASP (2 atoms): 13 s on 16 vCPUs (AMD EPYC).", "PBEsol relaxations along the path, in VASP (2 atoms): 571 s on 16 vCPUs (AMD EPYC).", "RPBE relaxation of the crystal, in VASP (16 atoms): 245 s on 32 vCPUs (AMD EPYC).", "RPBE relaxations along the path, in VASP, 4 runs (16 atoms): 819 to 1,694 s each on 32 vCPUs (AMD EPYC, Intel Xeon).", "RPBE relaxation of the crystal, in VASP (2 atoms): 30 s on 16 vCPUs (AMD EPYC).", "RPBE relaxations along the path, in VASP (2 atoms): 781 s on 16 vCPUs (AMD EPYC)."]}